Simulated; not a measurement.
{"material": "Fm-3m PrN(100) on P-62m CaAgAs(10-10)", "family": "junctions of semiconductors and insulators", "design": {"substrate": "CaAgAs", "film": "PrN", "fit": 1}, "method": "One abrupt interface between two stoichiometric slabs in vacuum, at 0 K, with the film strained to the substrate. Indices are on the axes of each space group's standard setting. Each crystal was relaxed beforehand in r²SCAN+rVV10 in VASP. The learned potential PET-MAD ranked its faces and endings, and with D3 chose the arrangement, and but for magnetic metals and some other magnets set the film's thinning and inner displacements and each slab's far face, which DFT holds as they are. r²SCAN+rVV10 in our DFT code (PAW, 480 eV, dipole correction) relaxed up to 6 Å on each side of the interface, and the same atoms of each slab alone, for up to three pairs of endings. The values are those of the pair with the highest work of separation less the cost of its two cuts, which is the potential's less what the bare slabs gain in DFT. Band edges are those of the unstrained bulk crystals in HSE06, plus any spin–orbit shift, lined up by the atoms' potentials in each slab's middle, and followed to the interface along any field there. The spin–orbit shifts of CaAgAs and PrN are HSE06's own, on that build. They're how far the whole zone's edges move, against the mean potential, when the coupling is turned on.", "check_against_measurements": {"summary": "The valence offsets were compared with published measurements on 103 pairs, whatever face was measured, and the conduction offsets on 40, many of them derived from measured gaps. They were 0.91 and 0.93 eV off (root mean square). Half of the valence offsets were within 0.38 eV, but 19 missed by over 1 eV, and the worst by 3.9 eV. Sorted afterwards, those with a face that is said to be made neutral by a partly filled plane, or with a warning of a field, did no better than predicting no change, and those with a gap of over 6 eV were about 1.2 eV off. The work and the dipole are unchecked. About a fifth of the library was added after this comparison: most of its magnets, ordered alloys and semimetals, every crystal of over 24 atoms, and those with Pr, Nd or a noble gas.", "properties": {"valence offset": {"bar": "missed, with a mean error in a change of 0.92 eV, against a bar of 0.35 and 1.76 for predicting no change", "least_change_taken_as_resolved": "0.95 eV"}, "conduction offset": {"bar": "missed, with a mean error in a change of 0.70 eV, against a bar of 0.35 and 1.42 for predicting no change", "least_change_taken_as_resolved": "0.95 eV"}}}, "known_limit": "Our DFT code often warns that a k-mesh, which is shifted off Γ, lacks the crystal's symmetry. For 107 bulk crystals with that warning, the HSE06 gaps were within 0.1 eV of VASP's. Its effect on the slabs is untested.", "warnings": ["The 4f electrons of Pr are held in the core, as for a trivalent atom, by pslibrary's PAW files with an added f projector that was set by agreement with VASP.", "In real PrN, 4f levels can lie inside this gap, which may then be narrower, and neither code has them.", "Nothing tests how far the two crystals would react in time, or whether this interface could be grown. Other faces, endings or oxygen contents can give very different values."], "caution": "Some of these results are doubtful; see the notes after them.", "substrate": {"formula": "CaAgAs", "space_group": "P-62m", "lattice_lengths_A": [7.18, 7.18, 4.264], "face": "(10-10)", "cells_in_the_ending": 1, "outer_planes_before_relaxing": "Ag, As at 0.5 Å, Ca at 1.0 Å, Ca at 2.1 Å", "on_the_relaxed_bare_face": "each element's outermost atom lies at a depth of 0.0 Å for Ag, 0.3 Å for As and 0.6 Å for Ca", "hse06_gap_eV": 0.06, "r2scan_rvv10_gap_without_spin_orbit_coupling_eV": 0.1, "spin_orbit_coupling_included": true, "bare_ionisation_energy_eV": 3.7, "bare_electron_affinity_eV": 3.63}, "film": {"formula": "PrN", "space_group": "Fm-3m", "lattice_lengths_A": [5.202, 5.202, 5.202], "face": "(100)", "cells_in_the_ending": 1, "outer_planes_before_relaxing": "PrN, PrN at 2.6 Å", "on_the_relaxed_bare_face": "each element's outermost atom lies at a depth of 0.0 Å for Pr and 0.1 Å for N", "note": "The lattice lengths are the unstrained crystal's, and the bare levels the strained film's.", "hse06_gap_eV": 0.43, "r2scan_rvv10_gap_without_spin_orbit_coupling_eV": 0.06, "spin_orbit_coupling_included": true, "bare_ionisation_energy_eV": 3.18, "bare_electron_affinity_eV": 2.74}, "fit": "7 cells of PrN(100) on 3 of CaAgAs(10-10), with [01-3] along [1-213], in 91.9 Å² and 234 atoms; the film is strained by +1.6% and −4.5% in the plane and +1.2% along its normal", "values": {"valence_offset_eV": -0.89, "conduction_offset_eV": -0.52, "work_of_separation_J_per_m2": 1.26, "shortest_distance_across_A": 2.2, "interface_dipole_eV": -1.41, "alignment": "a broken gap (type III), with the lower conduction edge in PrN and the higher valence edge in CaAgAs"}, "standard_errors": {"valence_offset_eV": 0.2, "conduction_offset_eV": 0.2, "interface_dipole_eV": 0.2}, "definitions": {"valence_offset_eV": "The film's valence edge less the substrate's.", "conduction_offset_eV": "The film's conduction edge less the substrate's.", "work_of_separation_J_per_m2": "The energy to part the interface into two relaxed slabs, with the film still strained.", "shortest_distance_across_A": "The shortest distance between an atom of the substrate and one of the film.", "interface_dipole_eV": "How far joining raises the film's levels against the substrate's, from where a common vacuum level puts them.", "standard_errors": "Rough allowances for tied endings, a field in a slab, charge in r²SCAN's bands or a semimetal's gap on the k-mesh. They aren't statistical, and leave out the method's own error."}, "search": ["the learned potential PET-MAD, with D3's dispersion, relaxed 30 placings of 3 pairs of endings, and has a work of separation of 1.37 J/m² for this one", "CaAgAs ends, before relaxing and in one cell of its face, in Ag, As at 0.5 Å, Ca at 1.0 Å, Ca at 2.1 Å", "PrN ends, before relaxing and in one cell of its face, in PrN, PrN at 2.6 Å", "the potential has no spin, and was given La in place of Pr"], "other_endings": ["in the same DFT with CaAgAs ending in CaAgAs, Ag at 1.6 Å, As at 2.1 Å, Ca at 2.6 Å, which ranks 0.16 J/m² behind: valence offset −0.77 eV, conduction offset −0.40 eV, dipole −0.94 eV and work of separation 1.10 J/m², with a bare ionisation energy of 3.33 eV for CaAgAs and N–Ag nearest across (its joined cell's furthest atom, of Ag, moved 0.83 Å; less sure, for charge in r²SCAN's own bands)", "in the same DFT with CaAgAs ending in Ca, As at 0.5 Å, Ag at 1.0 Å, CaAgAs at 2.6 Å, which ranks 0.31 J/m² behind: valence offset −0.76 eV, conduction offset −0.38 eV, dipole −0.16 eV and work of separation 0.94 J/m², with a bare ionisation energy of 2.59 eV for CaAgAs and N–Ca nearest across (its joined cell's furthest atom, of N, moved 0.48 Å; less sure, for charge in r²SCAN's own bands)"], "bonding": "shortest distance across 2.20 Å (N–Ag, the film's atom first); contacts within 1.17 times their covalent radii and 0.7 Å of both atoms' shortest: N–Ag 3.3 per nm² at 2.20–2.36 Å, N–Ca 1.1 per nm² at 2.62 Å, Pr–As 4.4 per nm² at 3.01–3.39 Å, Pr–Ag 1.1 per nm² at 3.03 Å", "structure": {"cell_A": [[4.264, 7.18, 0.0], [-8.528, 7.18, 0.0], [0.0, 0.0, 60.48]], "symbols": "Ca Ag As Ag As Ca Ca As Ag Ca Ag As Ag As Ca Ca As Ag Ca Ag As Ag As Ca Ca As Ag Ca Ag As Ag As Ca Ca As Ag Ca Ag As Ag As Ca Ca As Ag Ca Ag As Ag As Ca Ca As Ag Ca Ag As Ag As Ca Ca As Ag Ca Ag As Ag As Ca Ca As Ag Ca Ag As Ag As Ca Ca As Ag Ca Ag As Ag As Ca Ca As Ag Ca Ag As Ag As Ca Ca As Ag Ca Ag As Ag As Ca Ca As Ag Pr N Pr N Pr N Pr N Pr N Pr N Pr N Pr N Pr N Pr N Pr N Pr N Pr N Pr N Pr N Pr N Pr N Pr N Pr N Pr N Pr N Pr N Pr N Pr N Pr N Pr N Pr N Pr N Pr N Pr N Pr N Pr N Pr N Pr N Pr N Pr N Pr N Pr N Pr N Pr N Pr N Pr N Pr N Pr N Pr N Pr N Pr N Pr N Pr N Pr N Pr N Pr N Pr N Pr N Pr N Pr N Pr N Pr N Pr N Pr N Pr N Pr N Pr N", "substrate_atoms": 108, "positions_from_the_learned_potential_A": [[-4.26, 10.08, 7.08], [-6.4, 5.59, 7.25], [0.0, 0.01, 7.0], [-2.14, 8.08, 8.55], [-2.13, 10.75, 9.0], [-4.27, 12.91, 9.6], [-4.26, 9.25, 10.64], [-6.4, 7.18, 11.16], [-2.13, 11.67, 11.65], [-4.26, 13.74, 13.2], [-2.13, 8.98, 13.2], [-4.26, 10.77, 13.2], [-2.13, 11.67, 14.75], [-2.13, 7.18, 15.27], [-4.26, 9.28, 15.78], [-4.26, 12.88, 16.85], [-2.13, 10.77, 17.35], [-2.13, 8.08, 17.87], [-4.26, 10.15, 19.42], [-6.4, 5.39, 19.42], [-4.26, 14.36, 19.42], [-2.13, 8.08, 20.97], [-2.13, 10.77, 21.49], [-4.26, 12.88, 21.99], [-4.26, 9.28, 23.07], [-6.4, 7.18, 23.57], [-2.13, 11.67, 24.09], [-4.26, 13.77, 25.59], [-2.11, 8.97, 25.64], [-4.25, 10.79, 25.58], [-2.02, 11.64, 27.05], [-2.13, 7.15, 27.79], [-4.28, 9.26, 28.11], [-4.21, 12.61, 28.94], [-2.19, 10.71, 29.52], [-1.96, 8.03, 30.23], [-0.0, 2.9, 7.08], [2.13, 5.59, 7.25], [0.0, 7.19, 7.0], [-6.4, 8.08, 8.55], [-6.4, 10.75, 9.0], [-0.0, 5.73, 9.6], [-0.0, 2.07, 10.64], [2.13, 7.18, 11.16], [2.13, 4.49, 11.65], [0.0, 6.56, 13.2], [-6.4, 8.98, 13.2], [0.0, 3.59, 13.2], [2.13, 4.49, 14.75], [-6.4, 7.18, 15.27], [0.0, 2.1, 15.78], [-0.0, 5.69, 16.85], [-6.4, 10.77, 17.35], [-6.4, 8.08, 17.87], [-0.0, 2.97, 19.42], [2.13, 5.39, 19.42], [0.0, 7.18, 19.42], [-6.4, 8.08, 20.97], [2.13, 3.59, 21.49], [0.0, 5.69, 21.99], [-0.0, 2.1, 23.07], [2.13, 7.18, 23.57], [2.13, 4.49, 24.09], [-0.03, 6.57, 25.67], [-6.4, 9.0, 25.6], [-0.04, 3.6, 25.55], [2.06, 4.48, 27.02], [-6.42, 7.19, 27.7], [-0.12, 2.18, 28.1], [-0.05, 5.51, 29.49], [2.12, 3.63, 29.49], [-6.71, 8.3, 30.13], [-0.0, 10.08, 7.08], [-2.13, 5.59, 7.25], [-4.26, 7.19, 7.0], [2.13, 8.08, 8.55], [-2.13, 3.57, 9.0], [-4.27, 5.73, 9.6], [-0.0, 9.25, 10.64], [-2.13, 7.18, 11.16], [-2.13, 4.49, 11.65], [-4.26, 6.56, 13.2], [-2.13, 1.8, 13.2], [-0.0, 10.77, 13.2], [-2.13, 4.49, 14.75], [2.13, 7.18, 15.27], [-0.0, 9.28, 15.78], [-4.26, 5.69, 16.85], [-2.13, 3.59, 17.35], [2.13, 8.08, 17.87], [0.0, 10.15, 19.42], [-2.13, 5.39, 19.42], [-4.26, 7.18, 19.42], [2.13, 8.08, 20.97], [-2.13, 3.59, 21.49], [-4.26, 5.69, 21.99], [-0.0, 9.28, 23.07], [-2.13, 7.18, 23.57], [-2.13, 4.49, 24.09], [-4.24, 6.56, 25.66], [2.12, 8.98, 25.61], [-4.22, 3.58, 25.58], [-2.15, 4.51, 27.21], [2.12, 7.14, 27.7], [0.06, 9.32, 28.2], [-4.49, 5.7, 29.59], [-2.23, 3.6, 29.71], [2.67, 7.45, 30.21], [-4.26, 8.63, 53.48], [-3.65, 11.2, 53.35], [-3.66, 11.19, 50.87], [-4.26, 8.64, 50.98], [-7.31, 6.58, 48.21], [-3.65, 11.2, 48.21], [-3.66, 11.2, 45.58], [-1.22, 10.69, 45.58], [-4.27, 8.63, 42.94], [-3.65, 11.2, 42.94], [-3.66, 11.2, 40.31], [2.44, 4.53, 40.31], [-4.27, 8.63, 37.67], [-3.65, 11.2, 37.67], [-3.66, 11.16, 35.06], [-4.27, 8.6, 34.89], [-4.29, 8.74, 32.33], [-3.71, 11.19, 32.68], [2.44, 4.53, 53.48], [3.05, 7.1, 53.35], [3.04, 7.09, 50.87], [2.44, 4.54, 50.98], [-0.61, 2.48, 48.21], [3.05, 7.1, 48.21], [3.04, 7.09, 45.58], [-7.31, 6.58, 45.58], [2.44, 4.53, 42.94], [3.05, 7.1, 42.94], [3.04, 7.09, 40.31], [0.61, 7.61, 40.31], [2.44, 4.53, 37.67], [3.05, 7.1, 37.67], [3.05, 7.1, 35.01], [2.43, 4.6, 35.0], [2.45, 4.59, 32.36], [3.04, 7.12, 32.36], [-7.31, 6.58, 53.48], [-6.7, 9.15, 53.35], [-6.7, 9.14, 50.87], [-7.31, 6.59, 50.98], [2.44, 4.53, 48.21], [-6.7, 9.15, 48.21], [-6.7, 9.15, 45.58], [-4.26, 8.64, 45.58], [-7.31, 6.58, 42.94], [-6.7, 9.15, 42.94], [-6.7, 9.15, 40.31], [-0.61, 2.48, 40.31], [-7.31, 6.58, 37.67], [-6.7, 9.15, 37.67], [-6.72, 9.13, 34.98], [-7.3, 6.59, 34.98], [-7.27, 6.46, 32.47], [-6.77, 8.91, 32.53], [0.61, 7.6, 53.48], [-3.04, 3.0, 53.35], [-3.05, 2.99, 50.87], [0.61, 7.61, 50.98], [-2.44, 5.56, 48.21], [-3.05, 2.99, 48.21], [-3.05, 2.99, 45.58], [-0.61, 2.48, 45.58], [0.61, 7.61, 42.94], [-3.05, 2.99, 42.94], [-3.05, 2.99, 40.31], [-1.22, 10.69, 40.31], [0.61, 7.61, 37.67], [-3.05, 2.99, 37.67], [-3.03, 2.99, 35.08], [0.61, 7.6, 34.99], [0.58, 7.68, 32.52], [-3.06, 2.93, 32.74], [-0.61, 2.47, 53.48], [0.0, 5.05, 53.35], [-0.0, 5.04, 50.87], [-0.61, 2.49, 50.98], [0.61, 7.61, 48.21], [0.0, 5.05, 48.21], [-0.0, 5.04, 45.58], [2.44, 4.53, 45.58], [-0.61, 2.48, 42.94], [0.0, 5.05, 42.94], [-0.0, 5.04, 40.31], [-2.44, 5.56, 40.31], [-0.61, 2.48, 37.67], [0.0, 5.05, 37.67], [0.01, 5.03, 35.02], [-0.58, 2.5, 34.95], [-0.61, 2.54, 32.28], [0.05, 5.17, 32.45], [-1.22, 10.68, 53.48], [-4.87, 6.07, 53.35], [-4.88, 6.06, 50.87], [-1.22, 10.69, 50.98], [-4.27, 8.63, 48.21], [-4.87, 6.07, 48.21], [-4.87, 6.07, 45.58], [-2.44, 5.56, 45.58], [-1.22, 10.68, 42.94], [-4.87, 6.07, 42.94], [-4.87, 6.07, 40.31], [-7.31, 6.58, 40.31], [-1.22, 10.68, 37.67], [-4.87, 6.07, 37.67], [-4.87, 6.05, 35.05], [-1.21, 10.75, 35.02], [-1.17, 10.69, 32.35], [-4.81, 6.01, 32.07], [-2.44, 5.55, 53.48], [-1.82, 8.12, 53.35], [-1.83, 8.12, 50.87], [-2.43, 5.56, 50.98], [-1.22, 10.68, 48.21], [-1.83, 8.12, 48.21], [-1.83, 8.12, 45.58], [0.61, 7.61, 45.58], [-2.44, 5.56, 42.94], [-1.83, 8.12, 42.94], [-1.83, 8.12, 40.31], [-4.26, 8.64, 40.31], [-2.44, 5.56, 37.67], [-1.83, 8.12, 37.67], [-1.86, 8.12, 35.01], [-2.44, 5.62, 35.01], [-2.42, 5.51, 32.44], [-1.88, 8.08, 32.47]], "relaxed_positions_A": [[-4.26, 10.08, 7.08], [-6.4, 5.59, 7.25], [0.0, 0.01, 7.0], [-2.14, 8.08, 8.55], [-2.13, 10.75, 9.0], [-4.27, 12.91, 9.6], [-4.26, 9.25, 10.64], [-6.4, 7.18, 11.16], [-2.13, 11.67, 11.65], [-4.26, 13.74, 13.2], [-2.13, 8.98, 13.2], [-4.26, 10.77, 13.2], [-2.13, 11.67, 14.75], [-2.13, 7.18, 15.27], [-4.26, 9.28, 15.78], [-4.26, 12.88, 16.85], [-2.13, 10.77, 17.35], [-2.13, 8.08, 17.87], [-4.26, 10.15, 19.42], [-6.4, 5.39, 19.42], [-4.26, 14.36, 19.42], [-2.13, 8.08, 20.97], [-2.13, 10.77, 21.49], [-4.26, 12.88, 21.99], [-4.26, 9.28, 23.07], [-6.4, 7.18, 23.57], [-2.13, 11.67, 24.09], [-4.26, 13.75, 25.61], [-2.1, 8.96, 25.65], [-4.24, 10.79, 25.59], [-2.01, 11.66, 27.08], [-2.14, 7.16, 27.83], [-4.27, 9.28, 28.1], [-4.19, 12.61, 29.01], [-2.16, 10.66, 29.53], [-1.98, 8.05, 30.27], [-0.0, 2.9, 7.08], [2.13, 5.59, 7.25], [0.0, 7.19, 7.0], [-6.4, 8.08, 8.55], [-6.4, 10.75, 9.0], [-0.0, 5.73, 9.6], [-0.0, 2.07, 10.64], [2.13, 7.18, 11.16], [2.13, 4.49, 11.65], [0.0, 6.56, 13.2], [-6.4, 8.98, 13.2], [0.0, 3.59, 13.2], [2.13, 4.49, 14.75], [-6.4, 7.18, 15.27], [0.0, 2.1, 15.78], [0.0, 5.69, 16.85], [-6.4, 10.77, 17.35], [-6.4, 8.08, 17.87], [0.0, 2.97, 19.42], [2.13, 5.39, 19.42], [0.0, 7.18, 19.42], [-6.4, 8.08, 20.97], [2.13, 3.59, 21.49], [0.0, 5.69, 21.99], [0.0, 2.1, 23.07], [2.13, 7.18, 23.57], [2.13, 4.49, 24.09], [-0.04, 6.55, 25.68], [-6.41, 8.98, 25.62], [-0.04, 3.59, 25.55], [2.06, 4.51, 27.03], [-6.43, 7.21, 27.79], [-0.11, 2.2, 28.11], [-0.05, 5.48, 29.6], [2.15, 3.64, 29.49], [-6.67, 8.38, 30.22], [-0.0, 10.08, 7.08], [-2.13, 5.59, 7.25], [-4.26, 7.19, 7.0], [2.13, 8.08, 8.55], [-2.13, 3.57, 9.0], [-4.27, 5.73, 9.6], [-0.0, 9.25, 10.64], [-2.13, 7.18, 11.16], [-2.13, 4.49, 11.65], [-4.26, 6.56, 13.2], [-2.13, 1.8, 13.2], [0.0, 10.77, 13.2], [-2.13, 4.49, 14.75], [2.13, 7.18, 15.27], [0.0, 9.28, 15.78], [-4.26, 5.69, 16.85], [-2.13, 3.59, 17.35], [2.13, 8.08, 17.87], [0.0, 10.15, 19.42], [-2.13, 5.39, 19.42], [-4.26, 7.18, 19.42], [2.13, 8.08, 20.97], [-2.13, 3.59, 21.49], [-4.26, 5.69, 21.99], [0.0, 9.28, 23.07], [-2.13, 7.18, 23.57], [-2.13, 4.49, 24.09], [-4.24, 6.55, 25.68], [2.13, 8.95, 25.62], [-4.22, 3.59, 25.58], [-2.16, 4.54, 27.25], [2.12, 7.13, 27.7], [0.09, 9.31, 28.19], [-4.49, 5.67, 29.65], [-2.21, 3.57, 29.72], [2.62, 7.49, 30.22], [-4.28, 8.63, 53.46], [-3.66, 11.2, 53.33], [-3.67, 11.19, 50.85], [-4.27, 8.64, 50.96], [-7.32, 6.58, 48.19], [-3.67, 11.2, 48.19], [-3.67, 11.2, 45.55], [-1.23, 10.69, 45.55], [-4.28, 8.63, 42.92], [-3.67, 11.2, 42.92], [-3.67, 11.2, 40.29], [2.43, 4.53, 40.29], [-4.28, 8.63, 37.65], [-3.67, 11.2, 37.65], [-3.67, 11.16, 35.04], [-4.27, 8.65, 34.92], [-4.28, 8.77, 32.39], [-3.73, 11.15, 32.67], [2.43, 4.52, 53.46], [3.04, 7.1, 53.33], [3.03, 7.09, 50.85], [2.43, 4.54, 50.96], [-0.62, 2.48, 48.19], [3.04, 7.1, 48.19], [3.03, 7.09, 45.55], [-7.32, 6.58, 45.55], [2.42, 4.53, 42.92], [3.04, 7.1, 42.92], [3.03, 7.09, 40.29], [0.6, 7.61, 40.29], [2.42, 4.53, 37.65], [3.04, 7.1, 37.65], [3.04, 7.09, 35.06], [2.43, 4.62, 35.03], [2.45, 4.62, 32.35], [3.01, 7.06, 32.34], [-7.32, 6.58, 53.46], [-6.71, 9.15, 53.33], [-6.71, 9.14, 50.85], [-7.32, 6.59, 50.96], [2.42, 4.53, 48.19], [-6.71, 9.15, 48.19], [-6.71, 9.14, 45.55], [-4.27, 8.63, 45.55], [-7.32, 6.58, 42.92], [-6.71, 9.15, 42.92], [-6.71, 9.14, 40.29], [-0.62, 2.48, 40.29], [-7.32, 6.58, 37.65], [-6.71, 9.15, 37.65], [-6.73, 9.13, 34.98], [-7.31, 6.62, 34.96], [-7.29, 6.5, 32.51], [-6.78, 8.9, 32.51], [0.6, 7.6, 53.46], [-3.05, 2.99, 53.33], [-3.06, 2.99, 50.85], [0.6, 7.61, 50.96], [-2.45, 5.55, 48.19], [-3.06, 2.99, 48.19], [-3.06, 2.99, 45.55], [-0.62, 2.48, 45.55], [0.6, 7.61, 42.92], [-3.06, 2.99, 42.92], [-3.06, 2.99, 40.29], [-1.23, 10.69, 40.29], [0.6, 7.61, 37.65], [-3.06, 2.99, 37.65], [-3.04, 3.01, 35.06], [0.6, 7.62, 34.98], [0.58, 7.7, 32.57], [-3.1, 2.85, 32.73], [-0.62, 2.47, 53.46], [-0.01, 5.05, 53.33], [-0.01, 5.04, 50.85], [-0.62, 2.48, 50.96], [0.6, 7.61, 48.19], [-0.01, 5.04, 48.19], [-0.01, 5.04, 45.55], [2.43, 4.53, 45.55], [-0.62, 2.48, 42.92], [-0.01, 5.04, 42.92], [-0.01, 5.04, 40.29], [-2.45, 5.56, 40.29], [-0.62, 2.48, 37.65], [-0.01, 5.04, 37.65], [0.01, 5.01, 35.01], [-0.59, 2.53, 34.99], [-0.63, 2.57, 32.31], [0.01, 5.06, 32.48], [-1.23, 10.68, 53.46], [-4.88, 6.07, 53.33], [-4.89, 6.06, 50.85], [-1.23, 10.69, 50.96], [-4.28, 8.63, 48.19], [-4.88, 6.07, 48.19], [-4.89, 6.07, 45.55], [-2.45, 5.56, 45.55], [-1.23, 10.68, 42.92], [-4.88, 6.07, 42.92], [-4.89, 6.07, 40.29], [-7.32, 6.58, 40.29], [-1.23, 10.68, 37.65], [-4.88, 6.07, 37.65], [-4.88, 6.05, 35.05], [-1.22, 10.77, 35.05], [-1.18, 10.71, 32.37], [-4.85, 5.94, 32.23], [-2.45, 5.55, 53.46], [-1.84, 8.12, 53.33], [-1.84, 8.11, 50.85], [-2.45, 5.56, 50.96], [-1.23, 10.68, 48.19], [-1.84, 8.12, 48.19], [-1.84, 8.12, 45.55], [0.6, 7.61, 45.55], [-2.45, 5.55, 42.92], [-1.84, 8.12, 42.92], [-1.84, 8.12, 40.29], [-4.27, 8.63, 40.29], [-2.45, 5.55, 37.65], [-1.84, 8.12, 37.65], [-1.86, 8.11, 35.04], [-2.45, 5.62, 34.99], [-2.42, 5.57, 32.45], [-1.89, 8.02, 32.5]], "largest_force_eV_per_A": 0.056}, "notes_on_the_results": {"warnings": ["The slab of CaAgAs carries a field, by which its levels are put 0.27 eV higher at the interface than in its middle. The values are less sure for that.", "In r²SCAN's narrower gaps the two crystals' bands overlap, so charge that passes between them may make the offsets too small.", "The comparison with measurements had no search of the whole zone, and took every spin–orbit shift from r²SCAN, so it doesn't test how the edges of CaAgAs and PrN are found here."]}, "run_times": ["structure search with the learned potential PET-MAD and D3 (234 atoms): 350 s on 16 vCPUs (AMD EPYC).", "r²SCAN+rVV10 potentials and edges of a bulk crystal in our DFT code, 2 runs (2 to 9 atoms): 4 to 6 s each on 16 vCPUs (AMD EPYC).", "HSE06 band edges of a bulk crystal in our DFT code (9 atoms): 12 s on 16 vCPUs (AMD EPYC).", "HSE06 band edges of a bulk crystal in our DFT code (2 atoms): 28 s on 16 vCPUs (AMD EPYC).", "r²SCAN+rVV10 relaxation of a slab in our DFT code, 7 runs (108 to 234 atoms): 178 to 2,426 s each on 16 vCPUs (Intel Xeon).", "r²SCAN+rVV10 single point of a slab in our DFT code, 7 runs (108 to 234 atoms): 197 to 1,144 s each on 16 vCPUs (AMD EPYC, Intel Xeon).", "HSE06 band edges of CaAgAs, at listed points and over the zone, in our DFT code (9 atoms): 65 s on 16 vCPUs (Intel Xeon).", "HSE06 band edges of CaAgAs over the zone, without and with spin–orbit coupling, each started from r²SCAN, in our DFT code (9 atoms): 1,268 s on 16 vCPUs (Intel Xeon).", "HSE06 band edges of PrN, at listed points and over the zone, in our DFT code (2 atoms): 6 s on 16 vCPUs (AMD EPYC).", "HSE06 band edges of PrN over the zone, without and with spin–orbit coupling, each started from r²SCAN, in our DFT code (2 atoms): 62 s on 16 vCPUs (Intel Xeon)."]}